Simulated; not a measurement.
{"material": "Pnma YCuS₂(101) on P4/nmm SnO(001)", "family": "junctions of semiconductors and insulators", "design": {"substrate": "SnO", "film": "YCuS2", "fit": 1}, "method": "One abrupt interface between two stoichiometric slabs in vacuum, at 0 K, with the film strained to the substrate. Indices are on the axes of each space group's standard setting. Each crystal was relaxed beforehand in r²SCAN+rVV10 in VASP. The learned potential PET-MAD ranked its faces and endings, and with D3 chose the arrangement, and but for magnetic metals and some other magnets set the film's thinning and inner displacements and each slab's far face, which DFT holds as they are. r²SCAN+rVV10 in our DFT code (PAW, 480 eV, dipole correction) relaxed up to 6 Å on each side of the interface, and the same atoms of each slab alone, for up to three pairs of endings. The values are those of the pair with the highest work of separation less the cost of its two cuts, which is the potential's less what the bare slabs gain in DFT. Band edges are those of the unstrained bulk crystals in HSE06, plus any spin–orbit shift from r²SCAN in VASP, lined up by the atoms' potentials in each slab's middle, and followed to the interface along any field there.", "check_against_measurements": {"summary": "The valence offsets were compared with published measurements on 103 pairs, whatever face was measured, and the conduction offsets on 40, many of them derived from measured gaps. They were 0.91 and 0.93 eV off (root mean square). Half of the valence offsets were within 0.38 eV, but 19 missed by over 1 eV, and the worst by 3.9 eV. Sorted afterwards, those with a face that is said to be made neutral by a partly filled plane, or with a warning of a field, did no better than predicting no change, and those with a gap of over 6 eV were about 1.2 eV off. The work and the dipole are unchecked. About a fifth of the library was added after this comparison: most of its magnets, ordered alloys and semimetals, every crystal of over 24 atoms, and those with Pr, Nd or a noble gas.", "properties": {"valence offset": {"bar": "missed, with a mean error in a change of 0.92 eV, against a bar of 0.35 and 1.76 for predicting no change", "least_change_taken_as_resolved": "0.95 eV"}, "conduction offset": {"bar": "missed, with a mean error in a change of 0.70 eV, against a bar of 0.35 and 1.42 for predicting no change", "least_change_taken_as_resolved": "0.95 eV"}}}, "warnings": ["Nothing tests how far the two crystals would react in time, or whether this interface could be grown. Other faces, endings or oxygen contents can give very different values."], "caution": "Some of these results are doubtful; see the notes after them.", "substrate": {"formula": "SnO", "space_group": "P4/nmm", "lattice_lengths_A": [3.797, 3.797, 4.771], "face": "(001)", "cells_in_the_ending": 1, "outer_planes_before_relaxing": "Sn, O₂ at 1.2 Å, Sn at 2.3 Å", "on_the_relaxed_bare_face": "each element's outermost atom lies at a depth of 0.0 Å for Sn and 1.2 Å for O", "hse06_gap_eV": 0.24, "r2scan_rvv10_gap_without_spin_orbit_coupling_eV": -0.01, "spin_orbit_coupling_included": true, "bare_ionisation_energy_eV": 4.37, "bare_electron_affinity_eV": 4.13}, "film": {"formula": "YCuS2", "space_group": "Pnma", "lattice_lengths_A": [13.398, 3.93, 6.229], "face": "(101)", "cells_in_the_ending": 1, "outer_planes_before_relaxing": "CuS, CuS at 0.8 Å, S at 1.3 Å, Y₂ at 1.7 Å", "on_the_relaxed_bare_face": "each element's outermost atom lies at a depth of 0.0 Å for S, 0.6 Å for Cu and 1.8 Å for Y", "note": "The lattice lengths are the unstrained crystal's, and the bare levels the strained film's.", "hse06_gap_eV": 2.65, "r2scan_rvv10_gap_without_spin_orbit_coupling_eV": 1.89, "spin_orbit_coupling_included": true, "bare_ionisation_energy_eV": 6.22, "bare_electron_affinity_eV": 3.57}, "fit": "1 cell of YCuS₂(101) on 4 of SnO(001), with [010] along [100], in 57.7 Å² and 144 atoms; the film is strained by +2.8% and −3.4% in the plane and +0.1% along its normal", "values": {"valence_offset_eV": -1.26, "conduction_offset_eV": 1.14, "work_of_separation_J_per_m2": 0.48, "shortest_distance_across_A": 2.58, "interface_dipole_eV": 0.58, "alignment": "straddling (type I), with the lower conduction edge in SnO and the higher valence edge in SnO"}, "standard_errors": {}, "definitions": {"valence_offset_eV": "The film's valence edge less the substrate's.", "conduction_offset_eV": "The film's conduction edge less the substrate's.", "work_of_separation_J_per_m2": "The energy to part the interface into two relaxed slabs, with the film still strained.", "shortest_distance_across_A": "The shortest distance between an atom of the substrate and one of the film.", "interface_dipole_eV": "How far joining raises the film's levels against the substrate's, from where a common vacuum level puts them."}, "search": ["the learned potential PET-MAD, with D3's dispersion, relaxed 32 placings, and has a work of separation of 0.55 J/m² for this one", "SnO ends, before relaxing and in one cell of its face, in Sn, O₂ at 1.2 Å, Sn at 2.3 Å", "YCuS₂ ends, before relaxing and in one cell of its face, in CuS, CuS at 0.8 Å, S at 1.3 Å, Y₂ at 1.7 Å"], "other_endings": [], "bonding": "shortest distance across 2.58 Å (Cu–Sn, the film's atom first); contacts within 1.17 times their covalent radii and 0.7 Å of both atoms' shortest: Cu–Sn 3.5 per nm² at 2.58–2.78 Å, Y–Sn 1.7 per nm² at 3.80 Å", "structure": {"cell_A": [[3.797, 0.0, 0.0], [0.0, 15.189, 0.0], [0.0, 0.0, 60.48]], "symbols": "Sn O O Sn Sn O O Sn Sn O O Sn Sn O O Sn Sn O O Sn Sn O O Sn Sn O O Sn Sn O O Sn Sn O O Sn Sn O O Sn Sn O O Sn Sn O O Sn Sn O O Sn Sn O O Sn Sn O O Sn Sn O O Sn Sn O O Sn Sn O O Sn Sn O O Sn Sn O O Sn S Cu Cu S S Y Y S S Y Y S S Cu Cu S S Cu Cu S S Y Y S S Y Y S S Cu Cu S S Cu Cu S S Y Y S S Y Y S S Cu Cu S S Cu Cu S S Y Y S S Y Y S S Cu Cu S", "substrate_atoms": 80, "positions_from_the_learned_potential_A": [[3.79, 1.9, 7.34], [3.79, 0.0, 8.5], [1.89, 1.9, 8.5], [1.89, 0.0, 9.65], [0.0, 1.9, 12.24], [0.0, 0.0, 13.4], [1.9, 1.9, 13.4], [1.9, 0.0, 14.55], [0.0, 1.9, 17.01], [0.0, 0.0, 18.17], [1.9, 1.9, 18.17], [1.9, 0.0, 19.32], [0.0, 1.9, 21.79], [0.0, 0.0, 22.94], [1.9, 1.9, 22.94], [1.9, 0.0, 24.09], [3.79, 1.89, 26.71], [0.05, 15.12, 27.63], [1.89, 1.91, 27.89], [1.95, 15.06, 28.92], [3.79, 5.7, 7.34], [3.79, 3.8, 8.5], [1.89, 5.7, 8.5], [1.89, 3.8, 9.65], [0.0, 5.7, 12.24], [0.0, 3.8, 13.4], [1.9, 5.7, 13.4], [1.9, 3.8, 14.55], [0.0, 5.7, 17.01], [0.0, 3.8, 18.17], [1.9, 5.7, 18.17], [1.9, 3.8, 19.32], [0.0, 5.7, 21.79], [0.0, 3.8, 22.94], [1.9, 5.7, 22.94], [1.9, 3.8, 24.09], [3.76, 5.8, 26.96], [3.72, 3.84, 27.92], [1.87, 5.78, 28.14], [1.79, 3.74, 29.05], [3.79, 9.5, 7.34], [3.79, 7.6, 8.5], [1.89, 9.5, 8.5], [1.89, 7.6, 9.65], [0.0, 9.49, 12.24], [0.0, 7.59, 13.4], [1.9, 9.49, 13.4], [1.9, 7.59, 14.55], [0.0, 9.49, 17.01], [0.0, 7.59, 18.17], [1.9, 9.49, 18.17], [1.9, 7.59, 19.32], [0.0, 9.49, 21.79], [0.0, 7.59, 22.94], [1.9, 9.49, 22.94], [1.9, 7.59, 24.09], [0.02, 9.46, 26.96], [0.0, 7.64, 28.26], [1.92, 9.52, 28.15], [1.9, 7.65, 29.34], [3.79, 13.29, 7.34], [3.79, 11.4, 8.5], [1.89, 13.29, 8.5], [1.89, 11.4, 9.65], [0.0, 13.29, 12.24], [0.0, 11.39, 13.4], [1.9, 13.29, 13.4], [1.9, 11.39, 14.55], [0.0, 13.29, 17.01], [0.0, 11.39, 18.17], [1.9, 13.29, 18.17], [1.9, 11.39, 19.32], [0.0, 13.29, 21.79], [0.0, 11.39, 22.94], [1.9, 13.29, 22.94], [1.9, 11.39, 24.09], [0.04, 13.26, 26.5], [0.04, 11.41, 27.94], [1.93, 13.15, 27.55], [1.95, 11.58, 28.97], [2.27, 11.62, 53.14], [2.28, 9.51, 52.5], [0.38, 0.89, 52.1], [2.28, 2.11, 52.22], [0.38, 8.59, 51.7], [0.38, 3.77, 51.09], [0.38, 11.51, 51.39], [0.38, 14.24, 50.85], [2.28, 5.41, 50.33], [2.28, 8.19, 49.77], [2.28, 0.49, 49.72], [2.28, 10.95, 49.34], [0.38, 2.37, 48.85], [2.29, 3.87, 48.62], [0.38, 10.24, 48.11], [0.38, 7.95, 47.93], [2.28, 14.36, 47.42], [2.28, 12.07, 47.27], [0.38, 3.34, 46.72], [2.28, 4.74, 46.48], [0.38, 11.4, 46.03], [0.38, 6.57, 45.63], [0.38, 14.22, 45.58], [0.38, 1.72, 45.1], [2.27, 8.11, 44.6], [2.28, 10.81, 44.12], [2.28, 3.27, 44.08], [2.28, 13.63, 43.67], [0.38, 5.1, 43.23], [2.28, 6.5, 42.98], [0.38, 12.96, 42.44], [0.38, 10.67, 42.29], [2.28, 1.87, 41.76], [2.28, 14.77, 41.62], [0.38, 6.04, 41.07], [2.28, 7.44, 40.82], [0.38, 14.1, 40.38], [0.38, 9.27, 39.97], [0.38, 1.73, 39.93], [0.38, 4.42, 39.45], [2.27, 10.81, 38.95], [2.28, 13.51, 38.47], [2.28, 5.97, 38.43], [2.28, 1.14, 38.02], [0.38, 7.8, 37.58], [2.28, 9.2, 37.33], [0.38, 0.47, 36.78], [0.38, 13.37, 36.63], [2.44, 4.59, 36.18], [2.34, 2.32, 36.01], [0.31, 8.7, 35.42], [2.2, 10.18, 35.16], [0.44, 1.64, 34.79], [0.29, 12.04, 34.22], [0.55, 4.46, 34.34], [0.28, 7.14, 33.73], [2.19, 13.48, 33.03], [2.31, 1.1, 32.88], [2.16, 8.76, 32.86], [2.5, 3.96, 32.51], [0.25, 10.43, 31.92], [2.13, 11.71, 31.53], [0.67, 3.28, 31.39], [0.36, 1.1, 31.07]], "relaxed_positions_A": [[3.79, 1.9, 7.34], [3.79, 0.0, 8.5], [1.89, 1.9, 8.5], [1.89, 0.0, 9.65], [0.0, 1.9, 12.24], [0.0, 0.0, 13.4], [1.9, 1.9, 13.4], [1.9, 0.0, 14.55], [0.0, 1.9, 17.01], [0.0, 0.0, 18.17], [1.9, 1.9, 18.17], [1.9, 0.0, 19.32], [0.0, 1.9, 21.79], [0.0, 0.0, 22.94], [1.9, 1.9, 22.94], [1.9, 0.0, 24.09], [3.81, 1.9, 26.66], [0.07, 15.13, 27.59], [1.92, 1.9, 27.84], [1.97, 15.07, 28.87], [3.79, 5.7, 7.34], [3.79, 3.8, 8.5], [1.89, 5.7, 8.5], [1.89, 3.8, 9.65], [0.0, 5.7, 12.24], [0.0, 3.8, 13.4], [1.9, 5.7, 13.4], [1.9, 3.8, 14.55], [0.0, 5.7, 17.01], [0.0, 3.8, 18.17], [1.9, 5.7, 18.17], [1.9, 3.8, 19.32], [0.0, 5.7, 21.79], [0.0, 3.8, 22.94], [1.9, 5.7, 22.94], [1.9, 3.8, 24.09], [3.79, 5.8, 26.86], [3.78, 3.84, 27.84], [1.91, 5.81, 28.03], [1.84, 3.75, 29.01], [3.79, 9.5, 7.34], [3.79, 7.6, 8.5], [1.89, 9.5, 8.5], [1.89, 7.6, 9.65], [0.0, 9.49, 12.24], [0.0, 7.59, 13.4], [1.9, 9.49, 13.4], [1.9, 7.59, 14.55], [0.0, 9.49, 17.01], [0.0, 7.59, 18.17], [1.9, 9.49, 18.17], [1.9, 7.59, 19.32], [0.0, 9.49, 21.79], [0.0, 7.59, 22.94], [1.9, 9.49, 22.94], [1.9, 7.59, 24.09], [0.05, 9.48, 26.88], [0.03, 7.66, 28.15], [1.94, 9.54, 28.07], [1.93, 7.66, 29.24], [3.79, 13.29, 7.34], [3.79, 11.4, 8.5], [1.89, 13.29, 8.5], [1.89, 11.4, 9.65], [0.0, 13.29, 12.24], [0.0, 11.39, 13.4], [1.9, 13.29, 13.4], [1.9, 11.39, 14.55], [0.0, 13.29, 17.01], [0.0, 11.39, 18.17], [1.9, 13.29, 18.17], [1.9, 11.39, 19.32], [0.0, 13.29, 21.79], [0.0, 11.39, 22.94], [1.9, 13.29, 22.94], [1.9, 11.39, 24.09], [0.06, 13.27, 26.46], [0.07, 11.41, 27.89], [1.96, 13.16, 27.51], [1.97, 11.58, 28.92], [2.24, 11.62, 53.13], [2.24, 9.51, 52.49], [0.34, 0.9, 52.08], [2.24, 2.12, 52.2], [0.34, 8.59, 51.68], [0.34, 3.77, 51.07], [0.34, 11.52, 51.37], [0.34, 14.25, 50.83], [2.24, 5.41, 50.31], [2.24, 8.19, 49.76], [2.24, 0.5, 49.7], [2.24, 10.95, 49.32], [0.34, 2.38, 48.83], [2.25, 3.87, 48.6], [0.35, 10.25, 48.1], [0.34, 7.95, 47.91], [2.24, 14.36, 47.4], [2.24, 12.08, 47.26], [0.34, 3.34, 46.71], [2.24, 4.74, 46.46], [0.34, 11.4, 46.02], [0.34, 6.57, 45.61], [0.34, 14.22, 45.57], [0.34, 1.73, 45.09], [2.23, 8.12, 44.59], [2.24, 10.81, 44.11], [2.24, 3.27, 44.07], [2.24, 13.63, 43.66], [0.34, 5.1, 43.22], [2.24, 6.51, 42.97], [0.34, 12.96, 42.42], [0.34, 10.68, 42.27], [2.24, 1.87, 41.75], [2.24, 14.78, 41.6], [0.34, 6.04, 41.05], [2.24, 7.44, 40.81], [0.34, 14.1, 40.36], [0.34, 9.27, 39.96], [0.34, 1.73, 39.91], [0.34, 4.43, 39.43], [2.23, 10.82, 38.93], [2.24, 13.51, 38.45], [2.24, 5.97, 38.41], [2.24, 1.14, 38.0], [0.34, 7.8, 37.56], [2.24, 9.21, 37.31], [0.34, 0.47, 36.77], [0.34, 13.38, 36.62], [2.36, 4.55, 36.18], [2.3, 2.28, 35.97], [0.29, 8.74, 35.42], [2.18, 10.19, 35.15], [0.39, 1.61, 34.74], [0.27, 12.05, 34.19], [0.47, 4.43, 34.35], [0.26, 7.13, 33.78], [2.17, 13.49, 33.0], [2.26, 1.13, 32.8], [2.15, 8.73, 32.87], [2.39, 3.99, 32.49], [0.24, 10.41, 31.92], [2.13, 11.72, 31.49], [0.52, 3.33, 31.41], [0.32, 1.15, 30.97]], "largest_force_eV_per_A": 0.06}, "notes_on_the_results": {"warnings": ["r²SCAN all but closes SnO's gap, so its edges are less sure."]}, "run_times": ["structure search with the learned potential PET-MAD and D3 (144 atoms): 242 s on 16 vCPUs (Intel Xeon).", "r²SCAN+rVV10 potentials and edges of a bulk crystal in our DFT code, 2 runs (4 to 16 atoms): 5 to 7 s each on 16 vCPUs (AMD EPYC, Intel Xeon).", "HSE06 band edges of a bulk crystal in our DFT code, 2 runs (4 to 16 atoms): 8 to 10 s each on 16 vCPUs (AMD EPYC).", "r²SCAN+rVV10 relaxation of a slab in our DFT code, 3 runs (64 to 144 atoms): 85 to 664 s each on 16 vCPUs (AMD EPYC).", "r²SCAN+rVV10 single point of a slab in our DFT code, 3 runs (64 to 144 atoms): 59 to 341 s each on 16 vCPUs (AMD EPYC)."]}